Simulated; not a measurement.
{"property": "energy of a planar fault", "host": "Be", "host_structure": "hcp", "fault": "coherent twin boundary on (1 0 -1 1)", "series": ["The coherent twin boundary on (1 0 -1 1) in hcp crystals", "Planar faults in hcp Be"], "definition": "The energy is the excess over the perfect crystal, for each unit of the fault's area. The crystal is mirrored across the boundary.", "method": "r²SCAN in our DFT code, with plane waves and PAW, in a periodic cell of 40 atoms with no vacuum, and two boundaries in its 34 Å. The learned potential PET-MAD relaxed 19 shaken starts, of which 15 covered the two sides' translations, and 4 in cells doubled in the plane. r²SCAN relaxed the ideal structure, the potential's lowest and a shake of the best, with the atoms and the cell's third vector free. No atom was added or removed. The plane waves faded out smoothly about a cutoff of 300 eV, with Gaussian smearing of 0.2 eV, and energies are taken to zero width. It was relaxed on 18×10×2 (generalised) k-points, and its energy is on 36×19×3. Our DFT code's search for lower electronic states ran on each final structure, on the coarser mesh, and included magnetic ones. PBEsol, RPBE and LDA repeated it as single points on r²SCAN's structures, at 300, 300 and 300 eV. The structures were scaled by 0.997 for PBEsol, 1.008 for RPBE and 0.984 for LDA, which brings the pure host to that functional's own volume. As one of a random few per cent, r²SCAN's single points were repeated in VASP 6.6.1, at 520 eV and from our DFT code's moments, on the coarser mesh and with our DFT code's change to the finer one added. There is no spin–orbit coupling, and no vibration or temperature. Neighbours are listed out to 2.70 Å, or to 1.22 times the nearest one's distance if that is more.", "known_errors": "Boundaries of this sort haven't been checked against measurements. Cells half as long again moved 14 faults' energies by 1.2 mJ/m² (0.5%) on average, and at most by 9 (2.5%). A search with about three times the starts changed none of 19 boundaries drawn at random. A metal's expansion is an estimate, corrected by the finer mesh's stress and a guessed stiffness, and can differ by 0.05 Å from its relaxed structure's.", "fault_energy_mJ_per_m2": {"r2SCAN": 460, "PBEsol": 450, "RPBE": 422, "LDA": 475, "r2SCAN in VASP": 461}, "agreement": "The methods agree on the sign. They span 53, or 12% of their mean size.", "at_the_fault_r2SCAN": {"energy_for_each_cell_of_the_plane_meV": 264.5, "area_of_that_cell_ang2": 9.21, "on_the_coarser_mesh_mJ_per_m2": 452, "expansion_along_the_normal_ang": 0.06, "nearest_inequivalent_atoms": [{"element": "Be", "height_ang": -5.32, "neighbours_ang": "5 Be at 2.212, 1 Be at 2.215, 4 Be at 2.260, 2 Be at 2.264"}, {"element": "Be", "height_ang": -5.04, "neighbours_ang": "6 Be at 2.210, 4 Be at 2.262, 2 Be at 2.268"}, {"element": "Be", "height_ang": -3.61, "neighbours_ang": "3 Be at 2.209, 3 Be at 2.217, 4 Be at 2.257, 2 Be at 2.262"}, {"element": "Be", "height_ang": -3.31, "neighbours_ang": "2 Be at 2.200, 1 Be at 2.208, 3 Be at 2.216, 2 Be at 2.257, 2 Be at 2.262, 2 Be at 2.268"}, {"element": "Be", "height_ang": -1.9, "neighbours_ang": "1 Be at 2.126, 3 Be at 2.201, 2 Be at 2.221, 2 Be at 2.256, 2 Be at 2.262, 2 Be at 2.399"}, {"element": "Be", "height_ang": -1.6, "neighbours_ang": "2 Be at 2.167, 1 Be at 2.204, 3 Be at 2.221, 2 Be at 2.257, 2 Be at 2.262, 2 Be at 2.322"}, {"element": "Be", "height_ang": 0.0, "neighbours_ang": "2 Be at 2.126, 4 Be at 2.167, 1 Be at 2.176, 2 Be at 2.208, 2 Be at 2.262"}, {"element": "Be", "height_ang": 0.0, "neighbours_ang": "1 Be at 2.176, 2 Be at 2.208, 2 Be at 2.262, 4 Be at 2.322, 4 Be at 2.399"}]}, "starts_on_the_coarser_mesh_r2SCAN": [{"start": "the ideal structure", "atoms": 40, "energy_mJ_per_m2": 452, "sideways_move_from_the_ideal_ang": 0.0, "ended": "as the one given"}, {"start": "the potential's lowest", "atoms": 40, "energy_mJ_per_m2": 453, "sideways_move_from_the_ideal_ang": 1.89}, {"start": "a shake of the best", "atoms": 40, "energy_mJ_per_m2": 452, "sideways_move_from_the_ideal_ang": 0.0}], "perfect_crystal_r2SCAN": {"space_group": "P6_3/mmc (194)", "unstrained_cell_to_which_the_indices_refer": {"a_ang": 2.262, "b_ang": 2.262, "c_ang": 3.57, "alpha": 90.0, "beta": 90.0, "gamma": 120.0}, "bulk_modulus_at_fixed_shape_and_sites_GPa": 125, "atoms": [{"element": "Be", "neighbours_ang": "6 Be at 2.211, 6 Be at 2.262"}]}, "structure_r2SCAN": {"space_group": "Cmcm (63)", "cell_ang": [[2.262, 0.0, 0.0], [1.131, 4.072, 0.0], [0.0, 0.0, 34.463]], "atoms_ang": ["Be 1.131 2.993 0.094", "Be 1.131 0.167 1.530", "Be 2.262 2.046 1.813", "Be 1.131 3.294 3.250", "Be 1.131 1.102 3.530", "Be 2.262 2.349 4.961", "Be 2.262 0.161 5.255", "Be 1.131 1.408 6.672", "Be 2.262 3.296 6.970", "Be 1.131 2.368 8.569", "Be 2.262 0.472 8.569", "Be 2.262 3.296 10.168", "Be 1.131 1.408 10.466", "Be 2.262 0.161 11.882", "Be 2.262 2.349 12.176", "Be 1.131 1.102 13.607", "Be 1.131 3.294 13.888", "Be 2.262 2.046 15.324", "Be 1.131 0.167 15.607", "Be 1.131 2.993 17.043", "Be 2.262 1.113 17.326", "Be 2.262 3.939 18.762", "Be 1.131 2.060 19.045", "Be 2.262 0.812 20.481", "Be 2.262 3.003 20.762", "Be 1.131 1.757 22.193", "Be 1.131 3.945 22.487", "Be 2.262 2.698 23.903", "Be 1.131 0.810 24.201", "Be 1.131 3.634 25.800", "Be 2.262 1.738 25.800", "Be 1.131 0.810 27.399", "Be 2.262 2.698 27.697", "Be 1.131 3.945 29.114", "Be 1.131 1.757 29.408", "Be 2.262 3.003 30.839", "Be 2.262 0.812 31.119", "Be 1.131 2.060 32.556", "Be 2.262 3.939 32.839", "Be 2.262 1.113 34.275"]}, "run_times": ["r²SCAN relaxation of the perfect crystal, in our DFT code (2 atoms): 10 s on 8 vCPUs (AMD EPYC).", "a search of a boundary's structures on the learned potential PET-MAD (40 atoms): 52 s on 16 vCPUs (AMD EPYC).", "r²SCAN relaxation of a fault, with single points of it and of the perfect crystal, in our DFT code (40 atoms): 744 s on 16 vCPUs (Intel Xeon).", "PBEsol search for the perfect crystal's volume, in our DFT code (2 atoms): 5 s on 8 vCPUs (AMD EPYC).", "PBEsol single points on r²SCAN's structures, in our DFT code (40 atoms): 143 s on 16 vCPUs (Intel Xeon).", "RPBE search for the perfect crystal's volume, in our DFT code (2 atoms): 5 s on 8 vCPUs (AMD EPYC).", "RPBE single points on r²SCAN's structures, in our DFT code (40 atoms): 80 s on 16 vCPUs (AMD EPYC).", "LDA search for the perfect crystal's volume, in our DFT code (2 atoms): 4 s on 8 vCPUs (AMD EPYC).", "LDA single points on r²SCAN's structures, in our DFT code (40 atoms): 95 s on 16 vCPUs (Intel Xeon)."]}